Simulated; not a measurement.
{"title": "Ordered monolayers of R–C≡CH (R = dodecyl) on Si(111), with one H on each top Si atom", "method": "Plane-wave PAW DFT in VASP 6.6.1, at 0 K with no vibrations. rev-vdW-DF2 relaxed the structures, and r²SCAN+rVV10, optB88-vdW and BEEF-vdW are single points on those. The three vdW-DFs use VASP's recommended PAW datasets at 500 eV, and r²SCAN+rVV10 harder ones at 600 eV. The single points have real-space projectors, a dipole correction and on a metal a finer mesh of k-points than the relaxations. Smearing is Gaussian, of 0.15 eV on a metal and otherwise 0.03, and energies are extrapolated to none. At each density, rigid molecules with extended chains were packed from random starts, the learned potential PET-MAD-S with D3 relaxed and varied the best of those, and DFT relaxed the lowest few. The free molecule is the lowest of up to four conformers, with its chain extended. Where a layer seemed to lie too high it had a further start, which was built from a like layer with another tail or on a like face, or came from a longer search on the potential.", "known_errors": "This kind of calculation missed our marks against measured monolayers, each of which was compared at its measured density, or else at the one with the lowest energy per molecule. For 33 layers the change of work function was off by 0.5 to 0.6 eV (69 to 87%, by the functional), mostly too negative, which is about as poor as guessing one value. Only 8 of those were measured from a clean face, and there rev-vdW-DF2 was off by 0.4 eV (56%). The tilts of 22 were off by 23° (109%), mostly too large. The thicknesses of 13 were off by 18%, and the densities of 18 by 19%, both mostly too small. The energies are unchecked. A second, harder search of 55 random layers found a packing over 0.1 eV lower for 3 of them, by up to 0.3 eV (16%). It moved their changes of work function, which depend strongly on the packing, by about 0.14 eV (12%) on average, and by up to 1.6 eV. Finer k-points moved 16 layers' energies by at most 0.02 eV (0.3% on average). The layer is a perfect crystal with at most three molecules in its cell, on a flat face. So small a cell can space the heads unevenly, which overstates a layer's crowding. A real layer has disordered chains, domains and pinholes, and may rebuild the face, as thiolates do on Cu, Ag and Au by binding adatoms. The search started from the stated form of the head, with acidic protons free to move, so another form may be lower. No barrier to forming the layer, or to its falling apart, was calculated. The energies leave out the entropy that a gas loses on binding, and any solvent, so they don't by themselves say which density forms. ", "face": {"name": "Si(111), with one H on each top Si atom", "made": "The slab was cut from the bulk crystal, with 3 bilayers and an H-capped back. The lowest bilayer and its H are held. It keeps the lattice constants of r²SCAN+rVV10, and was relaxed again in each layer's own cell."}, "molecule": {"formula": "C₁₄H₂₆", "smiles": "C#CCCCCCCCCCCCC", "R": "dodecyl"}, "equation": "Si–H* + R–C≡CH → Si–CH=CHR*", "notation": "* marks what is on the face, and a negative energy is downhill from the clean face and the gas. A tilt is from the face's normal, and the thickness runs from the clean face's highest atom to each molecule's highest, both other than H, and is averaged over the cell's molecules. The change of work function is that of the vacuum level over the face, against that under the slab. It leaves out band bending.", "layers": [{"molecules_per_nm²": 5.21, "area_per_molecule_Å²": 19.2, "molecules_in_the_cell": 2, "k_points": "2×5", "energy_of_the_equation_per_molecule_eV": {"rev-vdW-DF2": -3.04, "r²SCAN+rVV10": -3.17, "optB88-vdW": -3.47, "BEEF-vdW": -2.43}, "energy_per_area_in_rev-vdW-DF2_eV_per_nm²": -15.8, "change_of_work_function_eV": {"rev-vdW-DF2": -1.18, "r²SCAN+rVV10": -1.2, "optB88-vdW": -1.17, "BEEF-vdW": -1.18}, "tilt_of_each_tail_degrees": [31, 33], "thickness_Å": 15.8, "gauche_bonds_within_the_cell's_tails": 0, "each_molecule's_bonds_to_the_face_Å": ["C–Si 1.88", "C–Si 1.87"], "packings_relaxed_with_the_potential": 80, "DFT's_other_packings_above_it_eV_per_molecule": [0.02, 0.07, 0.59]}, {"molecules_per_nm²": 3.91, "area_per_molecule_Å²": 25.6, "molecules_in_the_cell": 2, "k_points": "2×3", "energy_of_the_equation_per_molecule_eV": {"rev-vdW-DF2": -2.99, "r²SCAN+rVV10": -3.07, "optB88-vdW": -3.39, "BEEF-vdW": -2.68}, "energy_per_area_in_rev-vdW-DF2_eV_per_nm²": -11.7, "change_of_work_function_eV": {"rev-vdW-DF2": -0.98, "r²SCAN+rVV10": -0.99, "optB88-vdW": -0.97, "BEEF-vdW": -0.97}, "tilt_of_each_tail_degrees": [47, 47], "thickness_Å": 13.3, "gauche_bonds_within_the_cell's_tails": 0, "each_molecule's_bonds_to_the_face_Å": ["C–Si 1.87", "C–Si 1.87"], "packings_relaxed_with_the_potential": 80, "DFT's_other_packings_above_it_eV_per_molecule": [0.01, 0.04]}, {"molecules_per_nm²": 3.13, "area_per_molecule_Å²": 32.0, "molecules_in_the_cell": 2, "k_points": "2×3", "energy_of_the_equation_per_molecule_eV": {"rev-vdW-DF2": -2.88, "r²SCAN+rVV10": -2.95, "optB88-vdW": -3.26, "BEEF-vdW": -2.61}, "energy_per_area_in_rev-vdW-DF2_eV_per_nm²": -9.0, "change_of_work_function_eV": {"rev-vdW-DF2": -0.86, "r²SCAN+rVV10": -0.88, "optB88-vdW": -0.85, "BEEF-vdW": -0.85}, "tilt_of_each_tail_degrees": [57, 57], "thickness_Å": 11.5, "gauche_bonds_within_the_cell's_tails": 0, "each_molecule's_bonds_to_the_face_Å": ["C–Si 1.87", "C–Si 1.87"], "packings_relaxed_with_the_potential": 80, "DFT's_other_packings_above_it_eV_per_molecule": [0.02, 0.03]}], "between_the_densities": {"molecules_per_nm²_with_the_lowest_energy_per_molecule": {"rev-vdW-DF2": 5.21, "r²SCAN+rVV10": 5.21, "optB88-vdW": 5.21, "BEEF-vdW": 3.91}, "one_density_is_within_0.05_eV_of_the_lowest_in_every_method": false, "energy_of_each_added_molecule_eV": {"from 3.13 to 3.91 per nm²": {"rev-vdW-DF2": -3.4, "r²SCAN+rVV10": -3.5, "optB88-vdW": -3.9, "BEEF-vdW": -2.9}, "from 3.91 to 5.21 per nm²": {"rev-vdW-DF2": -3.2, "r²SCAN+rVV10": -3.5, "optB88-vdW": -3.7, "BEEF-vdW": -1.7}}, "note": "An added molecule's energy is a small difference between two layers, which magnifies their errors several times."}, "structure_of_one_layer": {"molecules_per_nm²": 3.91, "cell_Å": [[-3.844, 6.657, 0.0], [-5.766, -3.329, 0.0], [0.0, 0.0, 48.0]], "atoms_Å": ["Si -5.77 1.11 2.50 held", "H -5.77 1.11 1.00 held", "Si -1.92 3.33 3.28 held", "Si -3.84 0.01 5.64", "Si -5.76 -1.11 6.41", "Si -1.96 -1.10 8.76", "Si -3.86 -2.22 9.59", "Si -3.84 -2.22 2.50 held", "H -3.84 -2.22 1.00 held", "Si 0.00 0.00 3.28 held", "Si -5.76 3.32 5.64", "Si -7.68 2.22 6.46", "Si -3.85 2.22 8.83", "Si -5.77 1.07 9.56", "H -5.75 1.02 11.07", "Si -1.92 1.11 2.50 held", "H -1.92 1.11 1.00 held", "Si -3.84 0.00 3.28 held", "Si 0.01 -0.00 5.64", "Si -1.92 -1.11 6.41", "Si -7.69 2.21 8.83", "Si -3.88 4.45 9.57", "H -3.91 4.49 11.08", "Si -3.84 4.44 2.50 held", "H -3.84 4.44 1.00 held", "Si -5.77 3.33 3.28 held", "Si -1.93 3.33 5.64", "Si -3.84 2.22 6.46", "Si -5.78 -1.14 8.76", "Si -1.93 1.10 9.59", "C -1.75 1.05 11.46", "C -2.31 1.89 12.35", "C -1.97 1.90 13.81", "C -0.90 2.96 14.14", "C -0.48 2.94 15.61", "C 0.68 3.89 15.91", "C 1.11 3.88 17.37", "C 2.31 4.78 17.66", "C 2.72 4.80 19.13", "C 3.93 5.70 19.41", "C 4.33 5.73 20.89", "C 5.54 6.63 21.17", "C 5.94 6.66 22.64", "C 7.13 7.59 22.90", "H -1.04 0.30 11.84", "H -3.00 2.67 12.01", "H -1.58 0.90 14.11", "H -2.87 2.09 14.42", "H -1.28 3.96 13.86", "H -0.02 2.78 13.49", "H -0.19 1.91 15.89", "H -1.34 3.20 16.25", "H 0.41 4.92 15.61", "H 1.55 3.61 15.27", "H 1.35 2.84 17.68", "H 0.26 4.19 18.01", "H 3.17 4.45 17.04", "H 2.08 5.81 17.33", "H 1.86 5.14 19.75", "H 2.95 3.77 19.47", "H 4.79 5.36 18.80", "H 3.70 6.73 19.07", "H 4.56 4.70 21.22", "H 3.48 6.06 21.50", "H 5.31 7.66 20.82", "H 6.40 6.29 20.55", "H 6.19 5.64 22.97", "H 5.08 6.99 23.25", "H 8.02 7.26 22.32", "H 7.42 7.60 23.96", "H 6.91 8.62 22.59", "C -3.81 -2.04 11.45", "C -3.34 -2.94 12.33", "C -3.15 -2.66 13.80", "C -1.69 -2.28 14.12", "C -1.49 -1.91 15.59", "C -0.09 -1.37 15.88", "C 0.11 -0.98 17.34", "C 1.49 -0.39 17.63", "C 1.71 -0.03 19.10", "C 3.08 0.57 19.38", "C 3.31 0.92 20.85", "C 4.69 1.51 21.14", "C 4.91 1.85 22.61", "C 6.30 2.42 22.89", "H -4.13 -1.06 11.85", "H -2.99 -3.92 11.98", "H -3.43 -3.55 14.40", "H -3.81 -1.83 14.10", "H -1.40 -1.43 13.47", "H -1.02 -3.12 13.85", "H -1.70 -2.78 16.23", "H -2.24 -1.14 15.87", "H 0.10 -0.49 15.24", "H 0.66 -2.12 15.59", "H -0.05 -1.87 17.99", "H -0.67 -0.25 17.64", "H 2.27 -1.11 17.31", "H 1.64 0.51 17.00", "H 0.92 0.69 19.42", "H 1.57 -0.93 19.72", "H 3.87 -0.14 19.05", "H 3.22 1.48 18.76", "H 3.16 0.01 21.47", "H 2.53 1.64 21.18", "H 4.84 2.41 20.53", "H 5.47 0.79 20.81", "H 4.75 0.94 23.23", "H 4.14 2.57 22.94", "H 7.08 1.70 22.59", "H 6.44 2.66 23.95", "H 6.47 3.34 22.31"]}, "run_times": ["rev-vdW-DF2 relaxation of a molecule in VASP, with the learned potential PET-MAD-S choosing the steps (40 atoms): 304 s on 32 vCPUs (Intel Xeon).", "single points of a molecule in VASP, in rev-vdW-DF2, optB88-vdW, BEEF-vdW (40 atoms): 408 s on 32 vCPUs (AMD EPYC).", "single points of a molecule in VASP, in r²SCAN+rVV10 (40 atoms): 608 s on 32 vCPUs (AMD EPYC).", "search over packings with the learned potential PET-MAD-S and D3, 3 runs (104 to 120 atoms): 430 to 1,154 s each on 32 vCPUs (AMD EPYC).", "rev-vdW-DF2 relaxation in VASP, with the learned potential PET-MAD-S choosing the steps, 11 runs (104 to 120 atoms): 367 to 7,878 s each on 32 vCPUs (AMD EPYC).", "rev-vdW-DF2 relaxation in VASP, with the learned potential PET-MAD-S choosing the steps, 8 runs (24 to 40 atoms): 111 to 540 s each on 16 vCPUs (AMD EPYC, Intel Xeon).", "single points in VASP, in rev-vdW-DF2, optB88-vdW, BEEF-vdW, 3 runs (104 to 120 atoms): 465 to 627 s each on 32 vCPUs (AMD EPYC, Intel Xeon).", "single points in VASP, in r²SCAN+rVV10, 6 runs (24 to 120 atoms): 152 to 789 s each on 32 vCPUs (AMD EPYC, Intel Xeon).", "single points in VASP, in rev-vdW-DF2, with spin, 3 runs (104 to 120 atoms): 420 to 814 s each on 32 vCPUs (AMD EPYC).", "single points in VASP, in rev-vdW-DF2, optB88-vdW, BEEF-vdW, 3 runs (24 to 40 atoms): 429 to 489 s each on 16 vCPUs (AMD EPYC, Intel Xeon)."]}